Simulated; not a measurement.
{"series": "Pairs of O on a site of C with a defect between the sites in 4H-SiC, at the charge 0", "what_changes": "the partner", "about": "These values are gathered from the members' own records, and the series may have further members that aren't given here. A pair of members is compared in the methods that have both. The methods disagree on it if two put it in opposite orders, each by more than any stated margin, and it's otherwise too close to tell if one is within that margin. Signs are counted likewise. A percentage is null where the mean size is within the margin. Agreement between methods doesn't show that they're right.", "quantities": [{"quantity": "the relaxation volume, in Å³", "methods_and_checks": ["Plane-wave PAW DFT, from supercells' stresses, with each method on its own lattice. Against measurements, and as a share of their mean size, HSE06 missed the volumes of 12 dopants in Si, Ge, GaAs and diamond by 20% on average, the pressure shifts of 16 levels in Si, Ge, GaAs and InP by 19%, and the traceless dipoles of 6 defects in Si and diamond by 26%, with every clear sign right. Most of those levels' shifts are largely the band's own. No other host was checked, and so no oxide or nitride."], "members": [{"member": "an interstitial F", "HSE06": 10.7, "DD-r²SCAN": 10.9, "r²SCAN": 11.0}, {"member": "an interstitial O", "HSE06": 9.8, "DD-r²SCAN": 9.8, "r²SCAN": 10.0}], "agreement": {"margin": 0.7, "all methods": {"on_each_member's_sign": {"agree": 2, "disagree": 0}, "on_each_pair's_order": {"agree": 1, "disagree": 0}}, "DD-r²SCAN against HSE06": {"on_each_member's_sign": {"agree": 2, "disagree": 0}, "on_each_pair's_order": {"agree": 1, "disagree": 0}, "mean_difference": 0.1, "mean_absolute_difference_as_percent_of_the_mean_size": 1.0, "mean_absolute_difference_in_changes_between_members_as_percent_of_their_mean_size": 22.2}, "r²SCAN against HSE06": {"on_each_member's_sign": {"agree": 2, "disagree": 0}, "on_each_pair's_order": {"agree": 1, "disagree": 0}, "mean_difference": 0.25, "mean_absolute_difference_as_percent_of_the_mean_size": 2.4, "mean_absolute_difference_in_changes_between_members_as_percent_of_their_mean_size": 11.1}}}]}